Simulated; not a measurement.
{"formula": "RaLaCl4", "space_group": "C2/c", "property": "orbital make-up of the electronic states", "method": {"name": "r²SCAN+rVV10, with Löwdin's projections of the states", "program": "our DFT code", "known_error": "In our tests on 61 crystals, our DFT code and VASP agreed within 0.05 eV on a centre and 1 point on a share nine times in ten, but another choice of orbitals often changes a share by 10 to 60% of itself, and typically moves a centre by 0.1 eV, or by 0.3 for an early metal's d and 0.7 for a metal's p."}, "notes": ["Our DFT code projects the states on free atoms' orbitals, made orthogonal by Löwdin's method, and our own script averages over energy, so counts and shares are approximate.", "A shell's centre is the mean energy of the middle 80% of its filled states, over all its element's atoms, and its marks are the means around their 10% and 90% points. Its count includes its share of the bonds, so a formally empty shell has one too.", "Energies are from the Fermi level, and states are counted down to −12 eV, or −17 for La 5d and Cl 3p. A shell may have gaps between its marks, so its centre is a mean and needn't be a level. Weight in a distant band can pull a mark far out, and the centre too.", "Densities of states are of both spins, and are converged to about 5%, except beside narrow peaks and in dips. Those at the Fermi level are averaged over about 0.1 eV, so beside a steep edge they take in its tail.", "The rest of the states lies in shells that aren't named, such as most elements' outer s, or in no orbital, as between the atoms. Most metals' empty p shells aren't projected on, so their neighbours' counts and shares take in part of that weight.", "The empty d shell of Ra is projected on for the shares, and not for the counts.", "The d shells of Ra and La are wide enough to take in part of the neighbours' states, so their weight in the filled states and at the Fermi level can be too high.", "The f shell of La is empty in the free atom, so its count is mixed in from other states, and its weight in the filled states and at the Fermi level depends much on the projection.", "The values leave out spin–orbit coupling.", "The remaining notes are on the crystal's structure and ground state.", "Nearly all the compounds of Ra from which the hull is built are copies of like elements' compounds, so a missing competing phase is likelier than usual."], "caution": "Some of these results are doubtful; see the notes after them.", "structure": {"cell": {"a": 9.418, "b": 13.52, "c": 6.826, "beta": 122.11}, "sites": [["Ra", "4e", 0, 0.1376, 0.25], ["La", "4e", 0, 0.5034, 0.25], ["Cl", "8f", 0.111, 0.3296, 0.576], ["Cl", "8f", 0.2083, 0.0611, 0.7806]], "relaxed_in": "r²SCAN+rVV10", "starting_structure": "a guess, made by putting other elements into another crystal's structure, with its cell estimated from like compounds, by learned potentials and a fit to DFT's volumes"}, "values": {"filled_shells": {"La 5d": {"electrons_per_atom": 1.7, "centre_eV": -4.29, "lower_mark_eV": -7.6, "upper_mark_eV": -0.6}, "La 4f": {"electrons_per_atom": 0.2, "centre_eV": -3.3, "lower_mark_eV": -6.9, "upper_mark_eV": -0.2}, "Cl 3p": {"electrons_per_atom": 5.6, "centre_eV": -6.63, "lower_mark_eV": -7.5, "upper_mark_eV": -5.9}}, "states_at_the_fermi_level_per_eV_per_atom": 0.057, "mean_states_per_eV_per_atom_in_ranges_from_the_fermi_level": {"−1.5 to 0 eV": 0.084, "−0.3 to 0 eV": 0.079, "0 to 0.3 eV": 0.098, "0 to 1.5 eV": 1.94}, "shares_at_the_fermi_level_percent": {"La 5d": 51, "La 4f": 40, "Ra 6d": 3, "Cl 3p": 2, "the rest": 4}, "states_at_the_fermi_level_per_eV_per_atom_of_its_element": {"Ra 6d": 0.01, "La 5d": 0.18, "La 4f": 0.14, "Cl 3p": 0.002}}, "ground_state": {"method": "r²SCAN+rVV10", "program": "our DFT code", "energy_above_hull_meV_per_atom": 29, "magnetic_order": "none"}, "notes_on_the_results": {"notes": ["Averaged over about 0.1 eV, the curve that gives the ranges' means has 0.008 at its own Fermi level, so the figures at the Fermi level depend much on how the states are smeared and sampled.", "Within 1.5 eV of the Fermi level the density of states, per eV and atom and averaged over about 0.1 eV, is highest (5.07) at +0.70 eV. It stays above half of that from +0.58 to +0.93 eV. Unaveraged, it is under 0.002, as in a gap or a very light band, from about −0.13 to +0.13 eV.", "The remaining notes are on the crystal's structure and ground state.", "The ground state's bands, in r²SCAN+rVV10, touch or overlap only slightly, and that functional can close a real gap."]}, "run_times": {"this_property": ["Our DFT code, r²SCAN+rVV10 single point with density of states, 6 runs (12 atoms, 11×11×11 k-mesh for the density of states, spin-polarised): from 2.4 min to 5.7 min (both of those: 9×9×9 k-mesh) on 16 vCPUs, summing to 27 min.", "Of these, the runs added for the analysis of the shells (methods run: r²SCAN+rVV10) used 4.0 vCPU-hours.", "Of these, the runs added for the analysis of the Fermi level (methods run: r²SCAN+rVV10) used 3.3 vCPU-hours.", "A calculation may also rest on runs that weren't added for it."]}}